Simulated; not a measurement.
{"material": "P-3m1 ZrTe₂(0001) on P4mm BaTiO₃(100)", "family": "metals on semiconductors and insulators", "design": {"substrate": "BaTiO3", "film": "ZrTe2", "fit": 1}, "method": "One abrupt interface between two stoichiometric slabs in vacuum, at 0 K, with the film strained to the substrate. Indices are on the axes of each space group's standard setting. Each crystal was relaxed beforehand in r²SCAN+rVV10 in VASP. The learned potential PET-MAD ranked its faces and endings, and with D3 chose the arrangement, and but for magnetic metals and some other magnets set the film's thinning and inner displacements and each slab's far face, which DFT holds as they are. r²SCAN+rVV10 in our DFT code (PAW, 480 eV, dipole correction) relaxed up to 6 Å on each side of the interface, and the same atoms of each slab alone, for up to three pairs of endings. The values are those of the pair with the highest work of separation less the cost of its two cuts, which is the potential's less what the bare slabs gain in DFT. Band edges are those of the unstrained bulk crystals in HSE06, plus any spin–orbit shift from r²SCAN in VASP, lined up by the atoms' potentials in each slab's middle, and followed to the interface along any field there.", "check_against_measurements": {"summary": "The barriers were compared with published measurements on 249 pairs, whatever face was measured and with a pair's two barriers related by its measured gap, and were 0.45 eV off for electrons and 0.53 for holes (root mean square), with the largest misses on wide gaps. Their differences between two substrates under one metal beat predicting none, though for electrons only narrowly without the gaps of over 5 eV, but those between two metals on one substrate didn't: they were 0.44 eV off against 0.38, though 70% of those measured at 0.2 eV or more had the right sign. The works were compared with those of 62 pairs, mostly from liquid drops on ceramics or glass and then raised by 28% (the median by which the solid metals' calculated surface energies exceed their liquids' measured surface tensions), and were 0.76 J/m² too high on average, most of all on nitrides, SiC and diamond, and their differences were worse than predicting none (1.04 against 0.54 J/m²). The dipole is unchecked. Where two metals' barriers were calculated to differ by 0.65 eV or more, the measured difference was typically a third of that, so a ranking of metals is the calculation's, and may not hold in real contacts. The 25 electron barriers that were calculated at 0.6 eV or less, with 1.5 eV or more for holes, were 0.5 eV too low on average. About a fifth of the library was added after this comparison: most of its magnets, ordered alloys and semimetals, every crystal of over 24 atoms, and those with Pr, Nd or a noble gas. Eleven electron barriers with those metals, seven of them Cr's, were then 0.77 eV off, or 0.43 without Cr on BN, which was 2.2 eV too low. Three more were stopped unfinished.", "properties": {"electron barrier": {"bar": "missed, with an error in a change of substrate of 0.63 eV, against a bar of 0.40 and 1.31 for predicting no change", "least_change_taken_as_resolved": "0.65 eV"}, "hole barrier": {"bar": "missed, with an error in a change of substrate of 0.80 eV, against a bar of 0.40 and 1.71 for predicting no change", "least_change_taken_as_resolved": "0.8 eV"}}, "failed": {"a barrier's change between two metals on one substrate": "an error of 0.44 eV, against a bar of 0.40 and 0.38 for predicting no change", "work of separation": "an error in a change of 1.04 J/m², against a bar of 0.45 and 0.54 for predicting no change"}}, "known_limit": "Against measurements of liquid metals on crystals with a gap, this method's works of separation did worse than predicting no change. They are those of ideal, clean faces, and can be many times the measured ones, above all on diamond, SiC and nitrides.", "warnings": ["Nothing tests how far the two crystals would react in time, or whether this interface could be grown. Other faces, endings or oxygen contents can give very different values."], "caution": "Some of these results are doubtful; see the notes after them.", "substrate": {"formula": "BaTiO3", "space_group": "P4mm", "lattice_lengths_A": [3.976, 3.976, 4.038], "face": "(100)", "cells_in_the_ending": 1, "outer_planes_before_relaxing": "BaO, TiO₂ at 2.0 Å", "on_the_relaxed_bare_face": "each element's outermost atom lies at a depth of 0.0 Å for O, 0.0 Å for Ba and 1.9 Å for Ti", "hse06_gap_eV": 3.28, "r2scan_rvv10_gap_without_spin_orbit_coupling_eV": 2.21, "spin_orbit_coupling_included": true, "bare_ionisation_energy_eV": 3.83, "bare_electron_affinity_eV": 0.55}, "film": {"formula": "ZrTe2", "space_group": "P-3m1", "lattice_lengths_A": [3.989, 3.989, 6.779], "face": "(0001)", "cells_in_the_ending": 1, "outer_planes_before_relaxing": "Te, Zr at 1.8 Å", "on_the_relaxed_bare_face": "each element's outermost atom lies at a depth of 0.0 Å for Te and 1.8 Å for Zr", "note": "The lattice lengths are the unstrained crystal's, and the bare levels the strained film's.", "bare_work_function_eV": 4.98}, "fit": "6 cells of ZrTe₂(0001) on 5 of BaTiO₃(100), with [11-20] along [010], in 80.3 Å² and 161 atoms; the film is strained by −0.3% and −2.6% in the plane and +1.2% along its normal", "values": {"electron_barrier_eV": 2.63, "hole_barrier_eV": 0.65, "work_of_separation_J_per_m2": 0.42, "shortest_distance_across_A": 3.46, "interface_dipole_eV": 1.8}, "standard_errors": {"electron_barrier_eV": 0.2, "hole_barrier_eV": 0.2, "interface_dipole_eV": 0.2}, "definitions": {"electron_barrier_eV": "The substrate's conduction edge less the Fermi level.", "hole_barrier_eV": "The Fermi level less the substrate's valence edge.", "work_of_separation_J_per_m2": "The energy to part the interface into two relaxed slabs, with the film still strained.", "shortest_distance_across_A": "The shortest distance between an atom of the substrate and one of the film.", "interface_dipole_eV": "How far joining raises the film's levels against the substrate's, from where a common vacuum level puts them.", "standard_errors": "Rough allowances for tied endings, a field in a slab, charge in r²SCAN's bands or a semimetal's gap on the k-mesh. They aren't statistical, and leave out the method's own error."}, "search": ["the learned potential PET-MAD, with D3's dispersion, relaxed 32 placings of 2 pairs of endings, and has a work of separation of 0.64 J/m² for this one", "BaTiO₃ ends, before relaxing and in one cell of its face, in BaO, TiO₂ at 2.0 Å", "ZrTe₂ ends, before relaxing and in one cell of its face, in Te, Zr at 1.8 Å"], "other_endings": ["in the same DFT with BaTiO₃ ending in TiO₂, BaO at 2.0 Å, which ranks 0.04 J/m² behind: electron barrier 0.96 eV, hole barrier 2.32 eV, dipole −0.15 eV and work of separation 0.38 J/m², with a bare ionisation energy of 7.45 eV for BaTiO₃ and Te–O nearest across (its joined cell's furthest atom, of Ti, moved 0.18 Å)"], "bonding": "shortest distance across 3.46 Å (Te–O, the film's atom first); contacts within 1.17 times their covalent radii and 0.7 Å of both atoms' shortest: Te–Ba 7.5 per nm² at 3.60–4.00 Å", "structure": {"cell_A": [[3.976, 0.0, 0.0], [0.0, 20.19, 0.0], [0.0, 0.0, 44.8]], "symbols": "Ti O O Ba O Ti O O Ba O Ti O O Ba O Ti O O Ba O Ti O O Ba O Ti O O Ba O Ti O O Ba O Ti O O Ba O Ti O O Ba O Ti O O Ba O Ti O O Ba O Ti O O Ba O Ti O O Ba O Ti O O Ba O Ti O O Ba O Ti O O Ba O Ti O O Ba O Ti O O Ba O Ti O O Ba O Ti O O Ba O Ti O O Ba O Ti O O Ba O Ti O O Ba O Ti O O Ba O Ti O O Ba O Te Zr Te Te Zr Te Te Zr Te Te Zr Te Te Zr Te Te Zr Te Te Zr Te Te Zr Te Te Zr Te Te Zr Te Te Zr Te Te Zr Te", "substrate_atoms": 125, "positions_from_the_learned_potential_A": [[1.91, 2.1, 6.68], [2.04, 3.89, 6.57], [0.1, 1.93, 6.55], [3.96, 0.01, 8.48], [2.01, 1.97, 8.56], [1.92, 2.1, 10.57], [2.01, 3.93, 10.55], [0.05, 1.96, 10.55], [0.0, 0.01, 12.53], [1.99, 1.97, 12.53], [1.99, 2.09, 14.52], [1.99, 3.95, 14.52], [0.0, 1.97, 14.52], [0.0, 0.01, 16.51], [1.99, 1.97, 16.51], [1.99, 2.09, 18.5], [1.99, 3.95, 18.5], [0.0, 1.97, 18.5], [0.0, 0.01, 20.48], [1.99, 1.97, 20.43], [1.96, 2.1, 22.53], [1.99, 3.98, 22.5], [0.02, 1.99, 22.47], [0.0, 0.04, 24.4], [2.0, 1.97, 24.37], [1.91, 6.13, 6.68], [2.04, 7.93, 6.57], [0.1, 5.97, 6.55], [3.96, 4.05, 8.48], [2.01, 6.0, 8.56], [1.92, 6.14, 10.57], [2.01, 7.97, 10.55], [0.05, 6.0, 10.55], [0.0, 4.05, 12.53], [1.99, 6.01, 12.53], [1.99, 6.13, 14.52], [1.99, 7.99, 14.52], [0.0, 6.01, 14.52], [0.0, 4.05, 16.51], [1.99, 6.01, 16.51], [1.99, 6.13, 18.5], [1.99, 7.99, 18.5], [0.0, 6.01, 18.5], [3.97, 4.06, 20.49], [1.99, 6.01, 20.43], [1.97, 6.12, 22.56], [1.99, 8.01, 22.51], [0.01, 6.02, 22.5], [3.96, 4.06, 24.48], [1.99, 6.01, 24.4], [1.91, 10.17, 6.68], [2.04, 11.96, 6.57], [0.1, 10.0, 6.55], [3.96, 8.08, 8.48], [2.01, 10.04, 8.56], [1.92, 10.18, 10.57], [2.01, 12.01, 10.55], [0.05, 10.04, 10.55], [0.0, 8.09, 12.53], [1.99, 10.05, 12.53], [1.99, 10.16, 14.52], [1.99, 12.03, 14.52], [0.0, 10.05, 14.52], [0.0, 8.09, 16.51], [1.99, 10.05, 16.51], [1.99, 10.16, 18.5], [1.99, 12.03, 18.5], [0.0, 10.05, 18.5], [3.97, 8.08, 20.49], [1.99, 10.04, 20.43], [1.98, 10.15, 22.53], [1.99, 12.04, 22.49], [0.0, 10.05, 22.48], [3.97, 8.11, 24.47], [1.99, 10.05, 24.37], [1.91, 14.21, 6.68], [2.04, 16.0, 6.57], [0.1, 14.04, 6.55], [3.96, 12.12, 8.48], [2.01, 14.08, 8.56], [1.92, 14.21, 10.57], [2.01, 16.05, 10.55], [0.05, 14.08, 10.55], [0.0, 12.13, 12.53], [1.99, 14.09, 12.53], [1.99, 14.2, 14.52], [1.99, 16.07, 14.52], [0.0, 14.09, 14.52], [0.0, 12.13, 16.51], [1.99, 14.09, 16.51], [1.99, 14.2, 18.5], [1.99, 16.07, 18.5], [0.0, 14.09, 18.5], [3.98, 12.14, 20.48], [1.99, 14.09, 20.43], [1.98, 14.2, 22.55], [1.99, 16.09, 22.51], [0.0, 14.1, 22.49], [3.97, 12.12, 24.4], [1.99, 14.08, 24.39], [1.91, 18.25, 6.68], [2.04, 20.04, 6.57], [0.1, 18.08, 6.55], [3.96, 16.16, 8.48], [2.01, 18.12, 8.56], [1.92, 18.25, 10.57], [2.01, 20.09, 10.55], [0.05, 18.11, 10.55], [0.0, 16.16, 12.53], [1.99, 18.13, 12.53], [1.99, 18.24, 14.52], [1.99, 20.1, 14.52], [0.0, 18.13, 14.52], [0.0, 16.16, 16.51], [1.99, 18.13, 16.51], [1.99, 18.24, 18.5], [1.99, 20.1, 18.5], [0.0, 18.13, 18.5], [0.0, 16.16, 20.49], [1.99, 18.12, 20.43], [2.01, 18.22, 22.55], [1.99, 20.12, 22.49], [3.97, 18.12, 22.49], [0.0, 16.18, 24.49], [1.98, 18.13, 24.39], [2.01, 4.9, 38.25], [0.02, 3.8, 36.46], [0.02, 6.05, 34.67], [2.0, 4.96, 31.35], [0.01, 3.85, 29.57], [0.01, 6.1, 27.74], [0.02, 8.27, 38.25], [2.01, 7.17, 36.46], [2.01, 9.42, 34.67], [0.01, 8.29, 31.37], [2.0, 7.21, 29.56], [2.0, 9.49, 27.75], [2.01, 11.63, 38.25], [0.02, 10.53, 36.46], [0.02, 12.78, 34.67], [2.0, 11.64, 31.4], [0.01, 10.55, 29.6], [0.01, 12.89, 27.88], [0.02, 15.0, 38.25], [2.01, 13.9, 36.46], [2.01, 16.15, 34.67], [0.01, 15.04, 31.47], [2.0, 13.94, 29.69], [2.0, 16.2, 27.85], [2.01, 18.36, 38.25], [0.02, 17.26, 36.46], [0.02, 19.51, 34.67], [2.0, 18.44, 31.43], [0.01, 17.29, 29.69], [0.01, 19.52, 27.87], [0.02, 1.54, 38.25], [2.01, 0.44, 36.46], [2.01, 2.69, 34.67], [0.01, 1.62, 31.4], [1.99, 0.52, 29.63], [2.0, 2.72, 27.75]], "relaxed_positions_A": [[1.91, 2.1, 6.68], [2.04, 3.89, 6.57], [0.1, 1.93, 6.55], [3.96, 0.01, 8.48], [2.01, 1.97, 8.56], [1.92, 2.1, 10.57], [2.01, 3.93, 10.55], [0.05, 1.96, 10.55], [0.0, 0.01, 12.53], [1.99, 1.97, 12.53], [1.99, 2.09, 14.52], [1.99, 3.95, 14.52], [0.0, 1.97, 14.52], [0.0, 0.01, 16.51], [1.99, 1.97, 16.51], [1.99, 2.09, 18.5], [1.99, 3.95, 18.5], [0.0, 1.97, 18.5], [-0.0, 0.01, 20.47], [1.99, 1.98, 20.45], [2.0, 2.08, 22.52], [1.99, 3.98, 22.5], [-0.0, 2.0, 22.48], [-0.0, 0.02, 24.37], [1.98, 1.97, 24.38], [1.91, 6.13, 6.68], [2.04, 7.93, 6.57], [0.1, 5.97, 6.55], [3.96, 4.05, 8.48], [2.01, 6.0, 8.56], [1.92, 6.14, 10.57], [2.01, 7.97, 10.55], [0.05, 6.0, 10.55], [0.0, 4.05, 12.53], [1.99, 6.01, 12.53], [1.99, 6.13, 14.52], [1.99, 7.99, 14.52], [0.0, 6.01, 14.52], [0.0, 4.05, 16.51], [1.99, 6.01, 16.51], [1.99, 6.13, 18.5], [1.99, 7.99, 18.5], [0.0, 6.01, 18.5], [3.98, 4.05, 20.48], [1.99, 6.01, 20.45], [1.99, 6.11, 22.55], [1.99, 8.01, 22.51], [0.0, 6.02, 22.5], [3.98, 4.05, 24.43], [1.99, 6.01, 24.41], [1.91, 10.17, 6.68], [2.04, 11.96, 6.57], [0.1, 10.0, 6.55], [3.96, 8.08, 8.48], [2.01, 10.04, 8.56], [1.92, 10.18, 10.57], [2.01, 12.01, 10.55], [0.05, 10.04, 10.55], [0.0, 8.09, 12.53], [1.99, 10.05, 12.53], [1.99, 10.16, 14.52], [1.99, 12.03, 14.52], [0.0, 10.05, 14.52], [0.0, 8.09, 16.51], [1.99, 10.05, 16.51], [1.99, 10.16, 18.5], [1.99, 12.03, 18.5], [0.0, 10.05, 18.5], [3.98, 8.08, 20.48], [1.99, 10.04, 20.45], [1.99, 10.14, 22.52], [1.99, 12.05, 22.49], [0.0, 10.05, 22.48], [3.97, 8.1, 24.43], [1.99, 10.05, 24.39], [1.91, 14.21, 6.68], [2.04, 16.0, 6.57], [0.1, 14.04, 6.55], [3.96, 12.12, 8.48], [2.01, 14.08, 8.56], [1.92, 14.21, 10.57], [2.01, 16.05, 10.55], [0.05, 14.08, 10.55], [0.0, 12.13, 12.53], [1.99, 14.09, 12.53], [1.99, 14.2, 14.52], [1.99, 16.07, 14.52], [0.0, 14.09, 14.52], [0.0, 12.13, 16.51], [1.99, 14.09, 16.51], [1.99, 14.2, 18.5], [1.99, 16.07, 18.5], [0.0, 14.09, 18.5], [3.98, 12.13, 20.47], [1.99, 14.09, 20.45], [1.99, 14.19, 22.54], [1.99, 16.09, 22.5], [-0.0, 14.1, 22.49], [3.98, 12.12, 24.38], [1.99, 14.09, 24.4], [1.91, 18.25, 6.68], [2.04, 20.04, 6.57], [0.1, 18.08, 6.55], [3.96, 16.16, 8.48], [2.01, 18.12, 8.56], [1.92, 18.25, 10.57], [2.01, 20.09, 10.55], [0.05, 18.11, 10.55], [0.0, 16.16, 12.53], [1.99, 18.13, 12.53], [1.99, 18.24, 14.52], [1.99, 20.1, 14.52], [0.0, 18.13, 14.52], [0.0, 16.16, 16.51], [1.99, 18.13, 16.51], [1.99, 18.24, 18.5], [1.99, 20.1, 18.5], [0.0, 18.13, 18.5], [-0.0, 16.16, 20.48], [1.99, 18.12, 20.45], [1.98, 18.21, 22.54], [1.99, 20.12, 22.49], [3.98, 18.13, 22.49], [-0.0, 16.17, 24.44], [1.99, 18.12, 24.4], [2.0, 4.9, 38.23], [0.01, 3.79, 36.43], [0.01, 6.04, 34.64], [2.0, 4.95, 31.39], [0.01, 3.85, 29.6], [0.01, 6.11, 27.79], [0.01, 8.26, 38.23], [1.99, 7.16, 36.43], [2.0, 9.41, 34.64], [0.01, 8.29, 31.4], [2.0, 7.21, 29.6], [2.0, 9.5, 27.8], [2.0, 11.63, 38.23], [0.01, 10.52, 36.43], [0.01, 12.77, 34.64], [2.0, 11.64, 31.45], [0.01, 10.56, 29.64], [0.01, 12.89, 27.92], [0.01, 14.99, 38.23], [1.99, 13.89, 36.43], [2.0, 16.14, 34.64], [0.01, 15.04, 31.51], [2.0, 13.94, 29.73], [2.0, 16.2, 27.9], [2.0, 18.36, 38.23], [0.01, 17.25, 36.43], [0.01, 19.5, 34.64], [2.0, 18.43, 31.47], [0.01, 17.29, 29.72], [0.01, 19.53, 27.91], [0.01, 1.53, 38.23], [1.99, 0.43, 36.43], [2.0, 2.68, 34.64], [0.01, 1.62, 31.44], [2.0, 0.5, 29.67], [2.0, 2.71, 27.8]], "largest_force_eV_per_A": 0.028}, "notes_on_the_results": {"warnings": ["The Fermi level has reached r²SCAN's own valence band, whose carriers hold it back, so the barriers are less sure. The edges are read just behind the relaxed atoms.", "ZrTe₂ has few states at its Fermi level, which its faces, strain or doping can therefore move, and it's calculated without spin–orbit coupling."]}, "run_times": ["structure search with the learned potential PET-MAD and D3 (161 atoms): 370 s on 16 vCPUs (AMD EPYC).", "r²SCAN+rVV10 potentials and edges of a bulk crystal in our DFT code (5 atoms): 7 s on 16 vCPUs (Intel Xeon).", "HSE06 band edges of a bulk crystal in our DFT code (5 atoms): 14 s on 16 vCPUs (Intel Xeon).", "r²SCAN+rVV10 relaxation of a slab in our DFT code, 5 runs (36 to 161 atoms): 20 to 1,185 s each on 16 vCPUs (AMD EPYC, Intel Xeon).", "r²SCAN+rVV10 single point of a slab in our DFT code, 4 runs (125 to 161 atoms): 235 to 1,299 s each on 60 vCPUs (AMD EPYC).", "r²SCAN+rVV10 single point of a slab in our DFT code (36 atoms): 150 s on 16 vCPUs (Intel Xeon)."]}